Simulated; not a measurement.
{"series": "Adsorption of AlMe2Cl on hexagonal La₂O₃(0001), beyond DFT", "what_changes": "how the surface is ended", "about": "These values are gathered from the members' own records, and the series may have further members that aren't given here. A pair of members is compared in the methods that have both. The methods disagree on it if two put it in opposite orders, each by more than any stated margin, and it's otherwise too close to tell if one is within that margin. Signs are counted likewise. A percentage is null where the mean size is within the margin. Agreement between methods doesn't show that they're right.", "quantities": [{"quantity": "adsorption energy, in eV", "methods_and_checks": ["Plane-wave PAW DFT, with one adsorbate in a periodic slab's cell. A learned potential proposed the poses, r²SCAN+rVV10 relaxed the best, and the other functionals took its lowest structure, which they relaxed again on metals and left as it was elsewhere, so another form may be lower in them. Each value is for the lowest structure found in which the adsorbate stays whole, counted from the clean slab and the free adsorbate, and is negative for binding. A member that reacted in every start, or in effect in its lowest structure, is missing. Reactions weren't searched for and no barrier was calculated, so a member with no remark on a lower product may be only metastable too. Members can also differ in their cell, as each one's coverage shows, and unlike surfaces in their slab's thickness and in how fully they're ended. The methods beyond DFT are single points on r²SCAN+rVV10's structures. The RPA takes the whole slab and PBEsol's orbitals, and rSE adds renormalised single excitations. A CCSD(T)-corrected value is RPA+rSE's on the slab, or failing that r²SCAN+rVV10's, plus CCSD(T)'s difference from it on a capped cluster."], "members": [{"member": "bare hexagonal La₂O₃(0001)", "note": "0.8 per nm²; Al bonded to the surface's O at 1.79 Å; counted from the monomer, though its vapour can be largely dimers; in r²SCAN+rVV10 its class is unchecked against measurements; in RPA+rSE its class is unchecked against measurements", "RPA+rSE": -2.66, "RPA": -2.63, "r²SCAN+rVV10": -2.87, "rev-vdW-DF2": -2.46, "RPBE-D3": -2.26, "HSE06-D3": -3.17, "ωB97M-V": -2.9}, {"member": "hydroxylated hexagonal La₂O₃(0001), with 10.0 OH per nm²", "note": "0.8 per nm²; Al bonded to the surface's O at 1.80 Å, hydrogen-bonded; counted from a metastable form of the clean slab; counted from the monomer, though its vapour can be largely dimers; in r²SCAN+rVV10 its class is unchecked against measurements; in RPA+rSE its class is unchecked against measurements", "RPA+rSE": -2.65, "RPA": -2.57, "r²SCAN+rVV10": -2.82, "rev-vdW-DF2": -2.51, "RPBE-D3": -2.5, "HSE06-D3": -3.02, "ωB97M-V": -2.8}], "agreement": {"margin": 0.05, "all methods": {"on_each_member's_sign": {"agree": 2, "disagree": 0}, "on_each_pair's_order": {"agree": 0, "disagree": 1}}, "RPA against RPA+rSE": {"on_each_member's_sign": {"agree": 2, "disagree": 0}, "on_each_pair's_order": {"agree": 0, "disagree": 0, "too_close_to_tell": 1}, "mean_difference": 0.055, "mean_absolute_difference_as_percent_of_the_mean_size": 2.1, "mean_absolute_difference_in_changes_between_members_as_percent_of_their_mean_size": null}, "r²SCAN+rVV10 against RPA+rSE": {"on_each_member's_sign": {"agree": 2, "disagree": 0}, "on_each_pair's_order": {"agree": 0, "disagree": 0, "too_close_to_tell": 1}, "mean_difference": -0.19, "mean_absolute_difference_as_percent_of_the_mean_size": 7.2, "mean_absolute_difference_in_changes_between_members_as_percent_of_their_mean_size": null}, "rev-vdW-DF2 against RPA+rSE": {"on_each_member's_sign": {"agree": 2, "disagree": 0}, "on_each_pair's_order": {"agree": 0, "disagree": 0, "too_close_to_tell": 1}, "mean_difference": 0.17, "mean_absolute_difference_as_percent_of_the_mean_size": 6.4, "mean_absolute_difference_in_changes_between_members_as_percent_of_their_mean_size": null}, "RPBE-D3 against RPA+rSE": {"on_each_member's_sign": {"agree": 2, "disagree": 0}, "on_each_pair's_order": {"agree": 0, "disagree": 0, "too_close_to_tell": 1}, "mean_difference": 0.275, "mean_absolute_difference_as_percent_of_the_mean_size": 10.4, "mean_absolute_difference_in_changes_between_members_as_percent_of_their_mean_size": null}, "HSE06-D3 against RPA+rSE": {"on_each_member's_sign": {"agree": 2, "disagree": 0}, "on_each_pair's_order": {"agree": 0, "disagree": 0, "too_close_to_tell": 1}, "mean_difference": -0.44, "mean_absolute_difference_as_percent_of_the_mean_size": 16.6, "mean_absolute_difference_in_changes_between_members_as_percent_of_their_mean_size": null}, "ωB97M-V against RPA+rSE": {"on_each_member's_sign": {"agree": 2, "disagree": 0}, "on_each_pair's_order": {"agree": 0, "disagree": 0, "too_close_to_tell": 1}, "mean_difference": -0.195, "mean_absolute_difference_as_percent_of_the_mean_size": 7.3, "mean_absolute_difference_in_changes_between_members_as_percent_of_their_mean_size": null}}}]}